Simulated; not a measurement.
{"formula": "Lu15ScO24", "space_group": "C2", "property": "phonon spectrum", "method": {"name": "harmonic phonons by finite displacements in r²SCAN", "program": "The DFT code for the forces and phonopy 4.13 for the interpolation, with our own scripts for the force constants and sums", "known_error": "In our tests of r²SCAN on insulators without moments, the highest optical frequency at Γ, without any longitudinal shift, was typically 1.3% from the measured one (91 crystals) and the entropy at 298 K 1.2% (62), with nine in ten within about 6 and 4%, but one soft polar mode was 30% too low."}, "notes": ["The force constants are from frozen waves at 6 distinct wavevectors, on a superlattice that is at least 17 Å across.", "The LO–TO splitting is from Born charges and ε∞ found by perturbation theory with r²SCAN.", "The optical frequencies at Γ are without the shift of the longitudinal modes.", "The sums over the modes are given whether or not the crystal survives to each temperature, and leave out anharmonicity and thermal expansion.", "An instability between the calculated wavevectors could be missed, as could a weak one to a uniform strain.", "The Debye temperature is that of a Debye spectrum with the same mean frequency, and can lie far from the usual one, which rests on the sound waves.", "The dispersion's lines are in the reciprocal axes of the conventional cell, and run from Γ up to the wave that doubles the primitive cell. A point with * is interpolated, which is least sure for the lowest branches, and can make a real mode imaginary. At ζ = 0 the longitudinal modes have their shift for that direction. Only the lowest and the highest modes are listed, and … stands for the rest.", "Wavevectors q are in the reciprocal axes of the conventional cell.", "The remaining notes are on the crystal's structure and ground state.", "The gap in r²SCAN is typically 20 to 30% too narrow, by our tests."], "values": {"has_imaginary_modes": false, "highest_frequency_cm-1": 632, "optical_frequencies_at_gamma_cm-1": [82, 88, 89, 90, 95, 97, 97, 98, 100, 104, 105, 106, 113, 114, 114, 119, 123, 123, 128, 130, 133, 133, 134, 136, 142, 144, 146, 146, 157, 161, 172, 175, 176, 176, 177, 178, 179, 180, 180, 204, 207, 207, 262, 262, 265, 285, 287, 290, 307, 314, 316, 321, 323, 323, 328, 329, 333, 335, 336, 338, 341, 342, 347, 360, 363, 363, 365, 365, 368, 369, 373, 373, 374, 379, 381, 392, 394, 396, 398, 403, 406, 414, 418, 420, 420, 428, 432, 434, 448, 454, 455, 457, 460, 475, 483, 490, 492, 496, 501, 512, 513, 519, 529, 545, 547, 548, 571, 576, 577, 589, 595, 599, 604, 609, 617, 618, 621], "highest_longitudinal_frequency_at_gamma_cm-1": 630, "frequencies_at_zone_boundary_cm-1": {"q = (0, 0, 1/2)": [55, 57, 67, 68, 80, 82, 91, 92, 94, 94, 99, 100, 102, 106, 108, 110, 115, 116, 116, 119, 120, 123, 123, 126, 128, 129, 130, 134, 142, 146, 155, 156, 160, 163, 168, 169, 176, 186, 189, 193, 193, 198, 200, 200, 202, 258, 261, 266, 281, 290, 295, 304, 306, 309, 313, 313, 317, 320, 326, 331, 338, 338, 341, 343, 345, 350, 357, 357, 361, 363, 368, 373, 375, 379, 383, 388, 395, 396, 396, 396, 401, 404, 409, 409, 419, 420, 425, 427, 428, 430, 436, 437, 460, 461, 474, 478, 488, 493, 495, 496, 506, 506, 509, 513, 534, 535, 545, 547, 569, 575, 580, 583, 593, 596, 598, 600, 616, 618, 623, 630], "q = (1/2, 1/2, 0)": [55, 57, 66, 68, 79, 81, 91, 92, 94, 95, 98, 100, 103, 105, 106, 110, 116, 117, 118, 118, 120, 121, 123, 126, 128, 131, 133, 138, 140, 144, 148, 157, 158, 164, 168, 174, 179, 181, 189, 193, 194, 195, 200, 200, 204, 259, 262, 266, 282, 289, 296, 304, 307, 308, 310, 314, 317, 320, 327, 329, 333, 333, 340, 343, 347, 352, 359, 362, 364, 368, 371, 372, 374, 375, 384, 386, 390, 394, 396, 399, 404, 407, 409, 411, 416, 417, 420, 426, 427, 430, 435, 440, 460, 463, 475, 480, 485, 489, 494, 498, 504, 508, 511, 514, 534, 537, 546, 548, 567, 570, 584, 587, 594, 595, 597, 598, 618, 621, 621, 625], "q = (1/2, 1/2, 1/2)": [55, 57, 66, 68, 79, 82, 91, 92, 93, 94, 98, 99, 104, 105, 108, 109, 116, 116, 118, 119, 120, 122, 123, 127, 128, 133, 136, 138, 140, 141, 147, 151, 159, 165, 171, 174, 181, 184, 188, 190, 192, 197, 200, 201, 203, 258, 260, 265, 285, 288, 295, 302, 307, 309, 311, 315, 318, 325, 328, 332, 334, 336, 336, 340, 344, 349, 355, 357, 362, 366, 370, 374, 377, 379, 387, 390, 392, 393, 396, 399, 404, 406, 411, 414, 415, 418, 420, 423, 427, 429, 435, 436, 459, 462, 477, 478, 481, 492, 496, 499, 504, 508, 512, 513, 534, 536, 547, 549, 570, 571, 581, 584, 592, 594, 600, 602, 617, 618, 623, 627], "q = (1, 0, 1/2)": [56, 57, 64, 68, 79, 79, 91, 92, 94, 98, 98, 102, 103, 104, 106, 108, 115, 117, 119, 120, 121, 123, 123, 128, 128, 129, 130, 134, 141, 145, 150, 152, 162, 167, 168, 170, 179, 184, 188, 190, 192, 196, 200, 203, 206, 260, 260, 267, 285, 293, 296, 300, 308, 310, 312, 314, 317, 321, 322, 325, 335, 336, 341, 341, 347, 349, 351, 359, 365, 367, 371, 372, 375, 380, 384, 386, 393, 393, 396, 396, 404, 406, 412, 412, 415, 418, 425, 425, 429, 429, 436, 437, 457, 461, 472, 481, 488, 491, 493, 494, 507, 509, 510, 513, 536, 538, 548, 549, 571, 572, 577, 582, 595, 597, 598, 600, 616, 620, 622, 626], "q = (1, 0, 0)": [76, 76, 77, 79, 79, 84, 84, 85, 87, 91, 92, 92, 96, 96, 98, 104, 106, 109, 111, 112, 125, 127, 131, 133, 136, 141, 142, 146, 148, 151, 152, 154, 158, 169, 169, 169, 171, 174, 180, 188, 191, 196, 199, 204, 209, 256, 260, 262, 280, 283, 284, 290, 300, 301, 308, 308, 315, 317, 325, 328, 333, 338, 338, 341, 347, 349, 351, 354, 356, 361, 375, 375, 382, 384, 384, 387, 389, 393, 394, 400, 404, 411, 415, 415, 417, 420, 422, 426, 430, 439, 440, 444, 446, 450, 472, 480, 492, 493, 500, 505, 506, 508, 511, 516, 527, 528, 530, 577, 581, 584, 584, 585, 590, 592, 594, 598, 599, 625, 627, 632]}, "dispersion_cm-1": {"(ζ, 0, 0)": {"ζ = 0": [0, 0, 0, 82, 88, 89, 90, 95, 97, 97, 98, 100, 104, 105, 106, 113, 114, "…", 609, 616, 617, 619, 625], "ζ = 1/2*": [46, 47, 80, 81, 83, 86, 88, 90, 93, 93, 97, 97, 98, 101, 104, "…", 602, 612, 620, 624, 629], "ζ = 1": [76, 76, 77, 79, 79, 84, 84, 85, 87, 91, 92, 92, 96, 96, 98, 104, "…", 598, 599, 625, 627, 632]}, "(0, ζ, 0)": {"ζ = 0": [0, 0, 0, 82, 88, 89, 90, 95, 97, 97, 98, 100, 104, 105, 106, 113, 113, "…", 609, 617, 618, 621, 621], "ζ = 1/2*": [46, 47, 79, 81, 82, 86, 87, 88, 93, 94, 96, 98, 100, 104, 104, "…", 605, 612, 623, 625, 625], "ζ = 1": [76, 76, 77, 79, 79, 84, 84, 85, 87, 91, 92, 92, 96, 96, 98, 104, "…", 598, 599, 625, 627, 632]}, "(0, 0, ζ)": {"ζ = 0": [0, 0, 0, 82, 88, 89, 90, 95, 97, 97, 98, 100, 104, 105, 106, 113, 114, "…", 609, 617, 617, 618, 630], "ζ = 1/4*": [30, 34, 59, 76, 83, 86, 90, 94, 95, 97, 100, 102, 104, 104, 106, "…", 604, 616, 618, 622, 630], "ζ = 1/2": [55, 57, 67, 68, 80, 82, 91, 92, 94, 94, 99, 100, 102, 106, 108, 110, "…", 600, 616, 618, 623, 630]}}, "density_of_states": {"bin_width_cm-1": 40, "percent_of_modes": [0, 4, 13, 11, 8, 2, 3, 7, 9, 10, 9, 4, 7, 3, 6, 4]}, "mean_frequency_cm-1": 316, "mean_frequency_by_element_cm-1": {"Lu": 143, "Sc": 279, "O": 426}, "debye_temperature_of_the_mean_frequency_K": 607, "widest_gap_cm-1": 47, "branch_groups": [{"branches": 45, "range_cm-1": [0, 209], "kinetic_energy_percent": {"Lu": 95}}, {"branches": 3, "range_cm-1": [256, 270], "kinetic_energy_percent": {"Sc": 51, "O": 30, "Lu": 19}}, {"branches": 56, "range_cm-1": [279, 519], "kinetic_energy_percent": {"O": 96}}, {"branches": 16, "range_cm-1": [527, 632], "kinetic_energy_percent": {"O": 97}}], "zero_point_energy_meV_per_atom": 58.8, "vibrational_free_energy_meV_per_atom": {"50 K": 59, "100 K": 57, "200 K": 46, "298 K": 28, "600 K": -67, "1000 K": -248}, "vibrational_entropy_J_per_K_mol_atoms": {"50 K": 1.6, "100 K": 5.8, "200 K": 14.4, "298 K": 21.7, "600 K": 37.1, "1000 K": 49.4}, "isochoric_heat_capacity_J_per_K_mol_atoms": {"50 K": 3.6, "100 K": 8.8, "200 K": 16.3, "298 K": 20.0, "600 K": 23.5, "1000 K": 24.4}, "isochoric_specific_heat_at_298_K_J_per_g_K": 0.263, "mean_on_site_force_constant_N_per_m": {"Lu": 262, "Sc": 229, "O": 183}, "rms_displacement_along_one_axis_at_298_K_Å": {"Lu": 0.06, "Sc": 0.063, "O": 0.072}, "rms_displacement_along_one_axis_at_0_K_Å": {"Lu": 0.028, "Sc": 0.039, "O": 0.053}, "rms_displacement_by_axis_at_298_K_Å": {"Lu": {"a": 0.061, "b": 0.061, "c": 0.06}, "Sc": {"a": 0.063, "b": 0.063, "c": 0.063}, "O": {"a": 0.072, "b": 0.072, "c": 0.072}}}, "structure": {"cell": {"a": 14.585, "b": 10.322, "c": 10.327, "beta": 134.9}, "sites": [["Lu", "2a", 0, -0.0006, 0], ["Lu", "2a", 0, 0.5, 0], ["Lu", "2b", 0, 0.0658, 0.5], ["Lu", "4c", 0.0004, 0.7814, 0.7491], ["Lu", "4c", 0.0014, 0.2846, 0.75], ["Lu", "4c", 0.2157, 0.5337, 0.4672], ["Lu", "4c", 0.2178, 0.0324, 0.9685], ["Lu", "4c", 0.2488, 0.2844, 0.7155], ["Lu", "4c", 0.249, 0.7815, 0.781], ["Sc", "2b", 0, 0.5666, 0.5], ["O", "4c", 0.0938, 0.4173, 0.4893], ["O", "4c", 0.0978, 0.1533, 0.9892], ["O", "4c", 0.0979, 0.6531, 0.2063], ["O", "4c", 0.0978, 0.9123, 0.706], ["O", "4c", 0.1269, 0.6364, 0.7748], ["O", "4c", 0.1298, 0.1429, 0.4767], ["O", "4c", 0.1302, 0.4245, 0.9788], ["O", "4c", 0.1303, 0.9246, 0.2834], ["O", "4c", 0.1376, 0.6837, 0.5202], ["O", "4c", 0.1416, 0.8794, 0.0211], ["O", "4c", 0.1427, 0.1847, 0.7629], ["O", "4c", 0.1426, 0.3797, 0.2645]], "relaxed_in": "r²SCAN", "starting_structure": "a guess, made by putting other elements into another crystal's structure, and relaxing or resizing it with learned potentials"}, "ground_state": {"method": "r²SCAN", "program": "dft", "energy_above_hull_meV_per_atom": 4, "magnetic_order": "none"}, "notes_on_the_results": {"notes": ["The zone's boundary is listed only where a wave doubles the cell. The softest mode there has 91% of its kinetic energy on Lu, and moves the atoms mostly along a. Lu moves furthest."]}, "run_times": {"this_property": ["r²SCAN single point, 548 runs: from 15 s (40 atoms, 32 k-points) to 3.4 min (80 atoms, 16 k-points) on 16 vCPUs, summing to 12 h.", "r²SCAN DFPT permittivity and Born charges with their ground state (40 atoms, 24 k-points, further k-points of its own for the field's response): 2.1 min on 16 vCPUs (Intel Xeon).", "phonopy, phonon spectrum and thermal properties from given force constants (40 atoms): 50 s on 4 vCPUs (Intel Xeon).", "phonopy, phonon density of states from given force constants (40 atoms): 16 s on 4 vCPUs (Intel Xeon).", "phonopy, phonon dispersion from given force constants (40 atoms): 2 s on 4 vCPUs (Intel Xeon).", "Together these used 188 vCPU-hours."]}}